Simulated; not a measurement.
{"formula": "Fr2SnTeSe2", "space_group": "C2/m", "property": "orbital make-up of the electronic states", "method": {"name": "r²SCAN+rVV10, with Löwdin's projections of the states", "program": "our DFT code", "known_error": "In our tests on 61 crystals, our DFT code and VASP agreed within 0.05 eV on a centre and 1 point on a share nine times in ten, but another choice of orbitals often changes a share by 10 to 60% of itself, and typically moves a centre by 0.1 eV, or by 0.3 for an early metal's d and 0.7 for a metal's p."}, "notes": ["Our DFT code projects the states on free atoms' orbitals, made orthogonal by Löwdin's method, and our own script averages over energy, so counts and shares are approximate.", "A shell's centre is the mean energy of the middle 80% of its filled states, over all its element's atoms, and its marks are the means around their 10% and 90% points. Its count includes its share of the bonds, so a formally empty shell has one too.", "Energies are from the valence-band top, and states are counted down to −17 eV. A shell may have gaps between its marks, so its centre is a mean and needn't be a level. Weight in a distant band can pull a mark far out, and the centre too.", "The shares of the highest filled and the lowest empty state are means over any states that are degenerate with them. Those within 0.3 eV can differ, since a flatter band nearby can outweigh that state.", "The rest of the states lies in shells that aren't named, such as most elements' outer s, or in no orbital, as between the atoms. Most metals' empty p shells aren't projected on, so their neighbours' counts and shares take in part of that weight.", "These states are calculated without spin–orbit coupling, which would split Se 4p, Sn 5p and Te 5p.", "The remaining notes are on the crystal's structure and ground state.", "Nearly all the compounds of Fr from which the hull is built are copies of like elements' compounds, so a missing competing phase is likelier than usual.", "The gap in r²SCAN+rVV10 is typically 20 to 30% too narrow, by our tests."], "values": {"filled_shells": {"Sn 5s": {"electrons_per_atom": 1.3, "centre_eV": -7.61, "lower_mark_eV": -12.8, "upper_mark_eV": -5.8}, "Sn 5p": {"electrons_per_atom": 2.1, "centre_eV": null, "lower_mark_eV": null, "upper_mark_eV": -1.9}, "Te 5s": {"electrons_per_atom": 1.8, "centre_eV": -9.7, "lower_mark_eV": -10.1, "upper_mark_eV": -5.9}, "Te 5p": {"electrons_per_atom": 4.8, "centre_eV": -0.82, "lower_mark_eV": -3.4, "upper_mark_eV": -0.2}, "Se 4p": {"electrons_per_atom": 4.8, "centre_eV": -1.59, "lower_mark_eV": -4.5, "upper_mark_eV": -0.5}}, "shares_within_0.3_eV_of_the_valence_band_top_percent": {"Te 5p": 73, "Se 4p": 21, "Sn 5p": 1, "the rest": 5}, "shares_within_0.3_eV_of_the_conduction_band_bottom_percent": {"Se 4p": 34, "Sn 5s": 30, "Te 5p": 17, "Sn 5p": 4, "Te 5s": 1, "the rest": 13}, "shares_of_the_highest_filled_state_percent": {"Te 5p": 89, "Se 4p": 6, "Sn 5p": 1, "the rest": 3}, "shares_of_the_lowest_empty_state_percent": {"Se 4p": 23, "Sn 5s": 20, "Te 5p": 16, "Te 5s": 5, "the rest": 37}}, "structure": {"cell": {"a": 14.788, "b": 7.726, "c": 10.854, "beta": 123.78}, "sites": [["Fr", "4i", 0.0802, 0, 0.3608], ["Fr", "4i", 0.2804, 0, 0.153], ["Sn", "4i", 0.3837, 0, 0.8132], ["Te", "4i", 0.4027, 0, 0.5809], ["Se", "4g", 0, 0.251, 0], ["Se", "4i", 0.1998, 0, 0.7661]], "relaxed_in": "r²SCAN+rVV10", "starting_structure": "a guess, made by putting other elements into another crystal's structure, with its cell estimated from like compounds, by learned potentials and a fit to DFT's volumes"}, "ground_state": {"method": "r²SCAN+rVV10", "program": "our DFT code", "energy_above_hull_meV_per_atom": 0, "magnetic_order": "none"}, "notes_on_the_results": {"notes": ["Part of Sn 5p lies far down, among the s bands, which pull its lower mark down to −12.0 eV, and can pull its centre too, which comes out at −4.46 eV, so neither is given as a value."]}, "run_times": {"this_property": ["Our DFT code, r²SCAN+rVV10 single point with density of states (12 atoms, 4×4×4 k-mesh, 9×9×9 k-mesh for the density of states): 2.4 min on 16 vCPUs (Intel Xeon)."]}}